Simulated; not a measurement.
{"material": "P-3m1 CaMg₂Sb₂(10-11) on Fm-3m MgO(100)", "family": "junctions of semiconductors and insulators", "design": {"substrate": "MgO", "film": "CaMg2Sb2", "fit": 1}, "method": "One abrupt interface between two stoichiometric slabs in vacuum, at 0 K, with the film strained to the substrate. Indices are on the axes of each space group's standard setting. Each crystal was relaxed beforehand in r²SCAN+rVV10 in VASP. The learned potential PET-MAD ranked its faces and endings, and with D3 chose the arrangement, and but for magnetic metals and some other magnets set the film's thinning and inner displacements and each slab's far face, which DFT holds as they are. r²SCAN+rVV10 in our DFT code (PAW, 480 eV, dipole correction) relaxed up to 6 Å on each side of the interface, and the same atoms of each slab alone, for up to three pairs of endings. The values are those of the pair with the highest work of separation less the cost of its two cuts, which is the potential's less what the bare slabs gain in DFT. Band edges are those of the unstrained bulk crystals in HSE06, plus any spin–orbit shift from r²SCAN in VASP, lined up by the atoms' potentials in each slab's middle, and followed to the interface along any field there.", "check_against_measurements": {"summary": "The valence offsets were compared with published measurements on 103 pairs, whatever face was measured, and the conduction offsets on 40, many of them derived from measured gaps. They were 0.91 and 0.93 eV off (root mean square). Half of the valence offsets were within 0.38 eV, but 19 missed by over 1 eV, and the worst by 3.9 eV. Sorted afterwards, those with a face that is said to be made neutral by a partly filled plane, or with a warning of a field, did no better than predicting no change, and those with a gap of over 6 eV were about 1.2 eV off. The work and the dipole are unchecked. About a fifth of the library was added after this comparison: most of its magnets, ordered alloys and semimetals, every crystal of over 24 atoms, and those with Pr, Nd or a noble gas.", "properties": {"valence offset": {"bar": "missed, with a mean error in a change of 0.92 eV, against a bar of 0.35 and 1.76 for predicting no change", "least_change_taken_as_resolved": "0.95 eV"}, "conduction offset": {"bar": "missed, with a mean error in a change of 0.70 eV, against a bar of 0.35 and 1.42 for predicting no change", "least_change_taken_as_resolved": "0.95 eV"}}}, "known_limit": "Our DFT code often warns that a k-mesh, which is shifted off Γ, lacks the crystal's symmetry. For 107 bulk crystals with that warning, the HSE06 gaps were within 0.1 eV of VASP's. Its effect on the slabs is untested.", "warnings": ["Nothing tests how far the two crystals would react in time, or whether this interface could be grown. Other faces, endings or oxygen contents can give very different values."], "substrate": {"formula": "MgO", "space_group": "Fm-3m", "lattice_lengths_A": [4.185, 4.185, 4.185], "face": "(100)", "cells_in_the_ending": 1, "outer_planes_before_relaxing": "MgO, MgO at 2.1 Å", "on_the_relaxed_bare_face": "each element's outermost atom lies at a depth of 0.0 Å for O and 0.0 Å for Mg", "hse06_gap_eV": 6.69, "r2scan_rvv10_gap_without_spin_orbit_coupling_eV": 5.78, "spin_orbit_coupling_included": false, "bare_ionisation_energy_eV": 6.3, "bare_electron_affinity_eV": -0.39}, "film": {"formula": "CaMg2Sb2", "space_group": "P-3m1", "lattice_lengths_A": [4.652, 4.652, 7.538], "face": "(10-11)", "cells_in_the_ending": 1, "outer_planes_before_relaxing": "Mg, Sb at 0.7 Å, Ca at 1.1 Å, Sb at 1.4 Å", "on_the_relaxed_bare_face": "each element's outermost atom lies at a depth of 0.0 Å for Mg, 0.4 Å for Sb and 0.9 Å for Ca", "note": "The lattice lengths are the unstrained crystal's, and the bare levels the strained film's.", "hse06_gap_eV": 1.17, "r2scan_rvv10_gap_without_spin_orbit_coupling_eV": 1.15, "spin_orbit_coupling_included": true, "bare_ionisation_energy_eV": 3.82, "bare_electron_affinity_eV": 2.65}, "fit": "2 cells of CaMg₂Sb₂(10-11) on 9 of MgO(100), with [2-1-1-3] along [011], in 78.8 Å² and 232 atoms; the film is strained by +2.5% and −3.3% in the plane and +0.4% along its normal", "values": {"valence_offset_eV": 2.92, "conduction_offset_eV": -2.6, "work_of_separation_J_per_m2": 0.49, "shortest_distance_across_A": 2.02, "interface_dipole_eV": 0.44, "alignment": "straddling (type I), with the lower conduction edge in CaMg₂Sb₂ and the higher valence edge in CaMg₂Sb₂"}, "standard_errors": {}, "definitions": {"valence_offset_eV": "The film's valence edge less the substrate's.", "conduction_offset_eV": "The film's conduction edge less the substrate's.", "work_of_separation_J_per_m2": "The energy to part the interface into two relaxed slabs, with the film still strained.", "shortest_distance_across_A": "The shortest distance between an atom of the substrate and one of the film.", "interface_dipole_eV": "How far joining raises the film's levels against the substrate's, from where a common vacuum level puts them."}, "search": ["the learned potential PET-MAD, with D3's dispersion, relaxed 32 placings, and has a work of separation of 0.57 J/m² for this one", "MgO ends, before relaxing and in one cell of its face, in MgO, MgO at 2.1 Å", "CaMg₂Sb₂ ends, before relaxing and in one cell of its face, in Mg, Sb at 0.7 Å, Ca at 1.1 Å, Sb at 1.4 Å"], "other_endings": [], "bonding": "shortest distance across 2.02 Å (Mg–O, the film's atom first); contacts within 1.17 times their covalent radii and 0.7 Å of both atoms' shortest: Mg–O 1.3 per nm² at 2.02 Å, Mg–Mg 1.3 per nm² at 3.27 Å, Sb–Mg 1.3 per nm² at 3.27 Å", "structure": {"cell_A": [[-8.877, 0.0, 0.0], [-2.959, -8.877, 0.0], [0.0, 0.0, 56.0]], "symbols": "Mg O Mg O Mg O Mg O Mg O Mg O Mg O Mg O Mg O Mg O Mg O Mg O Mg O Mg O Mg O Mg O Mg O Mg O Mg O Mg O Mg O Mg O Mg O Mg O Mg O Mg O Mg O Mg O Mg O Mg O Mg O Mg O Mg O Mg O Mg O Mg O Mg O Mg O Mg O Mg O Mg O Mg O Mg O Mg O Mg O Mg O Mg O Mg O Mg O Mg O Mg O Mg O Mg O Mg O Mg O Mg O Mg O Mg O Mg O Mg O Mg O Mg O Mg O Mg O Mg O Mg O Mg O Mg O Mg O Mg O Mg O Mg O Mg O Mg O Mg O Mg O Mg O Mg O Mg O Mg O Mg O Mg Sb Ca Sb Mg Mg Sb Ca Sb Mg Mg Sb Ca Sb Mg Mg Sb Ca Sb Mg Mg Sb Ca Sb Mg Mg Sb Ca Sb Mg Mg Sb Ca Sb Mg Mg Sb Ca Sb Mg Mg Sb Ca Sb Mg Mg Sb Ca Sb Mg Mg Sb Ca Sb Mg Mg Sb Ca Sb Mg Mg Sb Ca Sb Mg Mg Sb Ca Sb Mg", "substrate_atoms": 162, "positions_from_the_learned_potential_A": [[-8.88, -5.92, 6.86], [-7.4, -4.44, 6.84], [-7.4, -4.44, 8.95], [-8.88, -5.92, 8.97], [-5.92, -2.96, 11.04], [-7.4, -4.44, 11.06], [-7.4, -4.44, 13.14], [-8.88, -2.96, 13.14], [-8.88, -5.92, 15.23], [-7.4, -4.44, 15.23], [-7.4, -4.44, 17.33], [-5.92, -5.92, 17.33], [-8.88, -5.92, 19.43], [-7.4, -4.45, 19.41], [-7.41, -4.45, 21.54], [-8.86, -5.93, 21.54], [-8.92, -5.89, 23.7], [-7.39, -4.44, 23.61], [-8.88, -2.96, 6.86], [-7.4, -1.48, 6.84], [-7.4, -1.48, 8.95], [-8.88, -2.96, 8.97], [-5.92, -0.0, 11.04], [-7.4, -1.48, 11.06], [-7.4, -1.48, 13.14], [-8.88, -0.0, 13.14], [-8.88, -2.96, 15.23], [-7.4, -1.48, 15.23], [-7.4, -1.48, 17.33], [-5.92, -2.96, 17.33], [-8.88, -2.97, 19.43], [-7.4, -1.48, 19.4], [-7.4, -1.49, 21.49], [-8.88, -2.97, 21.5], [-8.85, -2.94, 23.71], [-7.38, -1.47, 23.55], [-5.92, -5.92, 6.86], [-4.44, -4.44, 6.84], [-4.44, -4.44, 8.95], [-5.92, -5.92, 8.97], [-2.96, -2.96, 11.04], [-4.44, -4.44, 11.06], [-4.44, -4.44, 13.14], [-5.92, -2.96, 13.14], [-5.92, -5.92, 15.23], [-4.44, -4.44, 15.23], [-4.44, -4.44, 17.33], [-2.96, -5.92, 17.33], [-5.92, -5.92, 19.43], [-4.44, -4.44, 19.41], [-4.43, -4.44, 21.51], [-5.93, -5.94, 21.54], [-5.86, -5.86, 23.7], [-4.42, -4.4, 23.56], [-5.92, -2.96, 6.86], [-4.44, -1.48, 6.84], [-4.44, -1.48, 8.95], [-5.92, -2.96, 8.97], [-2.96, -0.0, 11.04], [-4.44, -1.48, 11.06], [-4.44, -1.48, 13.14], [-5.92, -0.0, 13.14], [-5.92, -2.96, 15.23], [-4.44, -1.48, 15.23], [-4.44, -1.48, 17.33], [-2.96, -2.96, 17.33], [-5.92, -2.96, 19.42], [-4.44, -1.48, 19.4], [-4.44, -1.48, 21.49], [-5.92, -2.97, 21.47], [-5.92, -2.95, 23.53], [-4.46, -1.48, 23.52], [-5.92, -0.0, 6.86], [-7.4, -7.4, 6.84], [-7.4, -7.4, 8.95], [-5.92, -0.0, 8.97], [-5.92, -5.92, 11.04], [-7.4, -7.4, 11.06], [-7.4, -7.4, 13.14], [-8.88, -5.92, 13.14], [-5.92, -0.0, 15.23], [-7.4, -7.4, 15.23], [-7.4, -7.4, 17.33], [-2.96, -0.0, 17.33], [-8.88, -8.87, 19.42], [-7.4, -7.39, 19.41], [-7.39, -7.39, 21.51], [-8.86, -8.85, 21.5], [-5.95, -0.03, 23.59], [-7.39, -7.41, 23.92], [-2.96, -5.92, 6.86], [-1.48, -4.44, 6.84], [-1.48, -4.44, 8.95], [-2.96, -5.92, 8.97], [-8.88, -2.96, 11.04], [-1.48, -4.44, 11.06], [-1.48, -4.44, 13.14], [-2.96, -2.96, 13.14], [-2.96, -5.92, 15.23], [-1.48, -4.44, 15.23], [-1.48, -4.44, 17.33], [-8.88, -5.92, 17.33], [-2.95, -5.92, 19.43], [-10.35, -4.44, 19.41], [-10.35, -4.43, 21.55], [-2.95, -5.91, 21.51], [-2.97, -5.93, 23.65], [-1.49, -4.42, 23.69], [-2.96, -2.96, 6.86], [-1.48, -1.48, 6.84], [-1.48, -1.48, 8.95], [-2.96, -2.96, 8.97], [-0.0, -0.0, 11.04], [-1.48, -1.48, 11.06], [-1.48, -1.48, 13.14], [-2.96, -0.0, 13.14], [-2.96, -2.96, 15.23], [-1.48, -1.48, 15.23], [-1.48, -1.48, 17.33], [-8.88, -2.96, 17.33], [-2.95, -2.96, 19.42], [-1.48, -1.48, 19.41], [-1.47, -1.49, 21.51], [-2.95, -2.96, 21.49], [-2.97, -2.94, 23.61], [-1.46, -1.48, 23.58], [-2.96, -0.0, 6.86], [-4.44, -7.4, 6.84], [-4.44, -7.4, 8.95], [-2.96, -0.0, 8.97], [-2.96, -5.92, 11.04], [-4.44, -7.4, 11.06], [-4.44, -7.4, 13.14], [-5.92, -5.92, 13.14], [-2.96, -0.0, 15.23], [-4.44, -7.4, 15.23], [-4.44, -7.4, 17.33], [-0.0, -0.0, 17.33], [-5.91, -8.87, 19.43], [-4.44, -7.39, 19.41], [-4.44, -7.4, 21.53], [-5.93, -8.86, 21.52], [-2.92, -0.06, 23.65], [-4.42, -7.43, 23.61], [-0.0, -0.0, 6.86], [-10.36, -7.4, 6.84], [-10.36, -7.4, 8.95], [-0.0, -0.0, 8.97], [-8.88, -5.92, 11.04], [-10.36, -7.4, 11.06], [-10.36, -7.4, 13.14], [-2.96, -5.92, 13.14], [0.0, 0.0, 15.23], [-10.36, -7.4, 15.23], [-10.36, -7.4, 17.33], [-8.88, -8.88, 17.33], [-2.96, -8.87, 19.42], [-10.35, -7.39, 19.41], [-10.35, -7.39, 21.52], [-8.87, -0.0, 21.48], [-8.86, -0.01, 23.55], [-10.36, -7.41, 23.58], [-5.64, -7.9, 49.16], [-4.8, -0.82, 48.79], [-9.19, -6.93, 48.29], [-3.16, -8.59, 48.18], [-2.26, -1.53, 47.33], [-5.18, -0.78, 45.94], [-8.79, -7.02, 45.16], [-11.72, -8.66, 44.88], [-2.75, -1.42, 44.53], [-6.34, -7.67, 43.78], [-9.23, -6.94, 42.36], [-11.34, -8.75, 41.6], [-2.4, -1.51, 41.28], [-6.78, -7.58, 40.97], [-5.93, -0.52, 40.21], [-2.9, -8.67, 38.79], [-2.05, -1.6, 38.03], [-6.43, -7.68, 37.71], [-6.37, -0.43, 37.4], [-9.96, -6.68, 36.64], [-2.49, -1.52, 35.22], [-6.08, -7.77, 34.46], [-6.02, -0.53, 34.15], [-10.4, -6.6, 33.83], [-3.63, -8.41, 33.08], [-6.52, -7.68, 31.65], [-5.67, -0.6, 30.91], [-10.02, -6.68, 30.55], [-4.04, -8.33, 30.32], [-3.21, -1.23, 29.54], [-6.12, -0.41, 28.12], [-9.71, -6.76, 27.16], [-3.67, -8.44, 27.27], [-3.53, -1.17, 26.72], [-7.29, -7.43, 25.96], [-4.16, -3.46, 49.16], [-6.28, -5.26, 48.79], [-7.71, -2.5, 48.29], [-1.68, -4.15, 48.18], [-3.74, -5.97, 47.33], [-6.66, -5.22, 45.94], [-7.31, -2.58, 45.16], [-10.24, -4.23, 44.88], [-4.23, -5.86, 44.53], [-4.86, -3.23, 43.78], [-7.75, -2.5, 42.36], [-9.86, -4.31, 41.6], [-3.88, -5.95, 41.28], [-5.3, -3.15, 40.97], [-7.41, -4.95, 40.21], [-1.42, -4.23, 38.79], [-3.53, -6.04, 38.03], [-4.95, -3.24, 37.71], [-7.85, -4.87, 37.4], [-8.48, -2.24, 36.64], [-3.97, -5.96, 35.22], [-4.6, -3.33, 34.46], [-7.5, -4.96, 34.15], [-8.92, -2.16, 33.83], [-2.15, -3.97, 33.08], [-5.04, -3.24, 31.65], [-7.15, -5.05, 30.93], [-8.53, -2.26, 30.52], [-2.6, -3.89, 30.27], [-4.73, -5.71, 29.55], [-7.65, -5.05, 28.13], [-8.18, -2.35, 27.19], [-2.1, -3.97, 27.18], [-5.09, -5.73, 26.74], [-5.56, -3.07, 26.85]], "relaxed_positions_A": [[-8.88, -5.92, 6.86], [-7.4, -4.44, 6.84], [-7.4, -4.44, 8.95], [-8.88, -5.92, 8.97], [-5.92, -2.96, 11.04], [-7.4, -4.44, 11.06], [-7.4, -4.44, 13.14], [-8.88, -2.96, 13.14], [-8.88, -5.92, 15.23], [-7.4, -4.44, 15.23], [-7.4, -4.44, 17.33], [-5.92, -5.92, 17.33], [-8.88, -5.91, 19.43], [-7.4, -4.45, 19.43], [-7.41, -4.45, 21.55], [-8.87, -5.93, 21.57], [-8.92, -5.89, 23.7], [-7.4, -4.44, 23.64], [-8.88, -2.96, 6.86], [-7.4, -1.48, 6.84], [-7.4, -1.48, 8.95], [-8.88, -2.96, 8.97], [-5.92, -0.0, 11.04], [-7.4, -1.48, 11.06], [-7.4, -1.48, 13.14], [-8.88, 0.0, 13.14], [-8.88, -2.96, 15.23], [-7.4, -1.48, 15.23], [-7.4, -1.48, 17.33], [-5.92, -2.96, 17.33], [-8.88, -2.96, 19.43], [-7.4, -1.48, 19.42], [-7.41, -1.48, 21.51], [-8.88, -2.97, 21.53], [-8.86, -2.94, 23.7], [-7.4, -1.48, 23.58], [-5.92, -5.92, 6.86], [-4.44, -4.44, 6.84], [-4.44, -4.44, 8.95], [-5.92, -5.92, 8.97], [-2.96, -2.96, 11.04], [-4.44, -4.44, 11.06], [-4.44, -4.44, 13.14], [-5.92, -2.96, 13.14], [-5.92, -5.92, 15.23], [-4.44, -4.44, 15.23], [-4.44, -4.44, 17.33], [-2.96, -5.92, 17.33], [-5.92, -5.92, 19.43], [-4.44, -4.44, 19.42], [-4.43, -4.44, 21.53], [-5.94, -5.94, 21.56], [-5.87, -5.86, 23.69], [-4.44, -4.4, 23.6], [-5.92, -2.96, 6.86], [-4.44, -1.48, 6.84], [-4.44, -1.48, 8.95], [-5.92, -2.96, 8.97], [-2.96, -0.0, 11.04], [-4.44, -1.48, 11.06], [-4.44, -1.48, 13.14], [-5.92, 0.0, 13.14], [-5.92, -2.96, 15.23], [-4.44, -1.48, 15.23], [-4.44, -1.48, 17.33], [-2.96, -2.96, 17.33], [-5.92, -2.96, 19.42], [-4.44, -1.47, 19.42], [-4.44, -1.47, 21.51], [-5.93, -2.96, 21.48], [-5.93, -2.95, 23.53], [-4.47, -1.47, 23.56], [-5.92, -0.0, 6.86], [-7.4, -7.4, 6.84], [-7.4, -7.4, 8.95], [-5.92, -0.0, 8.97], [-5.92, -5.92, 11.04], [-7.4, -7.4, 11.06], [-7.4, -7.4, 13.14], [-8.88, -5.92, 13.14], [-5.92, 0.0, 15.23], [-7.4, -7.4, 15.23], [-7.4, -7.4, 17.33], [-2.96, 0.0, 17.33], [-8.88, -8.87, 19.42], [-7.4, -7.39, 19.42], [-7.4, -7.39, 21.5], [-8.86, -8.85, 21.52], [-5.96, -0.03, 23.62], [-7.39, -7.41, 23.98], [-2.96, -5.92, 6.86], [-1.48, -4.44, 6.84], [-1.48, -4.44, 8.95], [-2.96, -5.92, 8.97], [-8.88, -2.96, 11.04], [-1.48, -4.44, 11.06], [-1.48, -4.44, 13.14], [-2.96, -2.96, 13.14], [-2.96, -5.92, 15.23], [-1.48, -4.44, 15.23], [-1.48, -4.44, 17.33], [-8.88, -5.92, 17.33], [-2.96, -5.92, 19.43], [-10.35, -4.44, 19.43], [-10.36, -4.43, 21.56], [-2.96, -5.91, 21.53], [-2.97, -5.93, 23.66], [-1.51, -4.42, 23.74], [-2.96, -2.96, 6.86], [-1.48, -1.48, 6.84], [-1.48, -1.48, 8.95], [-2.96, -2.96, 8.97], [-0.0, -0.0, 11.04], [-1.48, -1.48, 11.06], [-1.48, -1.48, 13.14], [-2.96, 0.0, 13.14], [-2.96, -2.96, 15.23], [-1.48, -1.48, 15.23], [-1.48, -1.48, 17.33], [-8.88, -2.96, 17.33], [-2.96, -2.96, 19.43], [-1.48, -1.48, 19.42], [-1.48, -1.49, 21.53], [-2.95, -2.96, 21.51], [-2.98, -2.93, 23.62], [-1.46, -1.48, 23.61], [-2.96, -0.0, 6.86], [-4.44, -7.4, 6.84], [-4.44, -7.4, 8.95], [-2.96, -0.0, 8.97], [-2.96, -5.92, 11.04], [-4.44, -7.4, 11.06], [-4.44, -7.4, 13.14], [-5.92, -5.92, 13.14], [-2.96, 0.0, 15.23], [-4.44, -7.4, 15.23], [-4.44, -7.4, 17.33], [0.0, 0.0, 17.33], [-5.92, -8.88, 19.43], [-4.44, -7.39, 19.43], [-4.44, -7.39, 21.54], [-5.93, -8.86, 21.54], [-2.92, -0.06, 23.65], [-4.43, -7.42, 23.64], [-0.0, -0.0, 6.86], [-10.36, -7.4, 6.84], [-10.36, -7.4, 8.95], [-0.0, -0.0, 8.97], [-8.88, -5.92, 11.04], [-10.36, -7.4, 11.06], [-10.36, -7.4, 13.14], [-2.96, -5.92, 13.14], [0.0, 0.0, 15.23], [-10.36, -7.4, 15.23], [-10.36, -7.4, 17.33], [-8.88, -8.88, 17.33], [-2.96, -8.87, 19.43], [-10.35, -7.39, 19.43], [-10.36, -7.39, 21.54], [-8.88, 0.0, 21.5], [-8.86, -0.01, 23.57], [-10.36, -7.41, 23.61], [-5.6, -7.93, 49.3], [-4.76, -0.85, 48.93], [-9.15, -6.97, 48.44], [-3.12, -8.62, 48.32], [-2.22, -1.56, 47.47], [-5.14, -0.81, 46.09], [-8.75, -7.05, 45.3], [-11.68, -8.7, 45.02], [-2.71, -1.45, 44.68], [-6.3, -7.7, 43.92], [-9.19, -6.97, 42.5], [-11.3, -8.78, 41.74], [-2.36, -1.54, 41.43], [-6.74, -7.62, 41.11], [-5.89, -0.55, 40.36], [-2.86, -8.7, 38.93], [-2.01, -1.63, 38.17], [-6.39, -7.71, 37.86], [-6.33, -0.46, 37.54], [-9.92, -6.71, 36.79], [-2.45, -1.55, 35.36], [-6.04, -7.8, 34.61], [-5.98, -0.56, 34.29], [-10.36, -6.63, 33.98], [-3.59, -8.44, 33.22], [-6.48, -7.71, 31.8], [-5.62, -0.63, 31.03], [-9.98, -6.71, 30.69], [-4.0, -8.36, 30.45], [-3.16, -1.27, 29.66], [-6.08, -0.46, 28.22], [-9.68, -6.79, 27.29], [-3.64, -8.47, 27.37], [-3.51, -1.18, 26.84], [-7.26, -7.44, 25.99], [-4.12, -3.5, 49.3], [-6.24, -5.29, 48.93], [-7.67, -2.53, 48.44], [-1.64, -4.18, 48.32], [-3.7, -6.0, 47.47], [-6.62, -5.25, 46.09], [-7.27, -2.61, 45.3], [-10.2, -4.26, 45.02], [-4.19, -5.89, 44.68], [-4.82, -3.26, 43.92], [-7.71, -2.53, 42.5], [-9.82, -4.34, 41.74], [-3.84, -5.98, 41.43], [-5.26, -3.18, 41.11], [-7.37, -4.98, 40.36], [-1.38, -4.26, 38.93], [-3.49, -6.07, 38.17], [-4.91, -3.27, 37.86], [-7.81, -4.9, 37.54], [-8.44, -2.27, 36.79], [-3.93, -5.99, 35.36], [-4.56, -3.36, 34.61], [-7.46, -4.99, 34.29], [-8.88, -2.19, 33.98], [-2.11, -4.0, 33.22], [-5.0, -3.28, 31.8], [-7.11, -5.08, 31.05], [-8.49, -2.29, 30.68], [-2.55, -3.92, 30.4], [-4.67, -5.74, 29.67], [-7.6, -5.06, 28.24], [-8.13, -2.37, 27.35], [-2.07, -4.0, 27.23], [-5.07, -5.76, 26.86], [-5.53, -3.1, 26.77]], "largest_force_eV_per_A": 0.07}, "run_times": ["structure search with the learned potential PET-MAD and D3 (232 atoms): 223 s on 16 vCPUs (Intel Xeon).", "r²SCAN+rVV10 potentials and edges of a bulk crystal in our DFT code, 2 runs (2 to 5 atoms): 6 s each on 16 vCPUs (Intel Xeon).", "HSE06 band edges of a bulk crystal in our DFT code, 2 runs (2 to 5 atoms): 4 to 7 s each on 16 vCPUs (AMD EPYC).", "r²SCAN+rVV10 relaxation of a slab in our DFT code, 3 runs (70 to 232 atoms): 73 to 1,311 s each on 16 vCPUs (AMD EPYC).", "r²SCAN+rVV10 single point of a slab in our DFT code, 3 runs (70 to 232 atoms): 72 to 778 s each on 16 vCPUs (AMD EPYC)."]}